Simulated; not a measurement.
{"formula": "CaMgIrSn", "space_group": "Cmc2_1", "property": "orbital make-up of the electronic states", "method": {"name": "r²SCAN, with Löwdin's projections of the states", "program": "our DFT code", "known_error": "In our tests on 61 crystals, our DFT code and VASP agreed within 0.05 eV on a centre and 1 point on a share nine times in ten, but another choice of orbitals often changes a share by 10 to 60% of itself, and typically moves a centre by 0.1 eV, or by 0.3 for an early metal's d and 0.7 for a metal's p."}, "notes": ["Our DFT code projects the states on free atoms' orbitals, made orthogonal by Löwdin's method, and our own script averages over energy, so counts and shares are approximate.", "A shell's centre is the mean energy of the middle 80% of its filled states, over all its element's atoms, and its marks are the means around their 10% and 90% points. Its count includes its share of the bonds, so a formally empty shell has one too.", "Energies are from the Fermi level, and states are counted down to −12 eV, or −17 for Sn 5s and Sn 5p. A shell may have gaps between its marks, so its centre is a mean and needn't be a level. Weight in a distant band can pull a mark far out, and the centre too.", "Densities of states are of both spins, and are converged to about 5%, except beside narrow peaks and in dips. Those at the Fermi level are averaged over about 0.1 eV, so beside a steep edge they take in its tail.", "The rest of the states lies in shells that aren't named, such as most elements' outer s, or in no orbital, as between the atoms. Most metals' empty p shells aren't projected on, so their neighbours' counts and shares take in part of that weight.", "The empty d shell of Ca is projected on for the shares, and not for the counts.", "The d shell of Ca is wide enough to take in part of the neighbours' states, so its weight at the Fermi level can be too high.", "These states are calculated without spin–orbit coupling, which would split Ir 5d and Sn 5p."], "structure": {"cell": {"a": 4.376, "b": 10.303, "c": 7.753}, "sites": [["Ca", "4a", 0, 0.0628, 0], ["Mg", "4a", 0, 0.3432, 0.187], ["Ir", "4a", 0, 0.2175, 0.4923], ["Sn", "4a", 0, 0.3475, 0.7974]], "relaxed_in": "r²SCAN", "starting_structure": "a guess, made by putting other elements into another crystal's structure, and relaxing or resizing it with learned potentials"}, "values": {"filled_shells": {"Ir 5d": {"electrons_per_atom": 8.6, "centre_eV": -2.24, "lower_mark_eV": -3.7, "upper_mark_eV": -1.0}, "Sn 5s": {"electrons_per_atom": 1.6, "centre_eV": -7.78, "lower_mark_eV": -8.9, "upper_mark_eV": -3.3}, "Sn 5p": {"electrons_per_atom": 3.5, "centre_eV": -2.89, "lower_mark_eV": -4.9, "upper_mark_eV": -0.5}}, "states_at_the_fermi_level_per_eV_per_atom": 0.39, "mean_states_per_eV_per_atom_in_ranges_from_the_fermi_level": {"−1.5 to 0 eV": 0.54, "−0.3 to 0 eV": 0.44, "0 to 0.3 eV": 0.39, "0 to 1.5 eV": 0.4}, "shares_at_the_fermi_level_percent": {"Sn 5p": 30, "Ir 5d": 30, "Ca 3d": 15, "Sn 5s": 2, "the rest": 22}, "states_at_the_fermi_level_per_eV_per_atom_of_its_element": {"Ca 3d": 0.24, "Ir 5d": 0.47, "Sn 5s": 0.036, "Sn 5p": 0.47}}, "ground_state": {"method": "r²SCAN", "program": "our DFT code", "energy_above_hull_meV_per_atom": 0, "magnetic_order": "none"}, "notes_on_the_results": {"notes": ["Within 1.5 eV of the Fermi level the density of states, per eV and atom and averaged over about 0.1 eV, is highest (0.70) at −0.50 eV. It stays above half of that from −2.58 to +1.43 eV, which reaches beyond those 1.5 eV. Within 1.5 eV of the Fermi level it is lowest (0.32) at the upper end of that range."]}, "run_times": {"this_property": ["Our DFT code, r²SCAN single point with density of states, 2 runs (8 atoms, 405 k-points, 2,304-point k-mesh for the density of states): 40 to 42 s each on 16 vCPUs (AMD EPYC).", "Of these, the runs added for the analysis of the shells (methods run: r²SCAN) used 11 vCPU-minutes.", "Of these, the runs added for the analysis of the Fermi level (methods run: r²SCAN) used 11 vCPU-minutes.", "A calculation may also rest on runs that weren't added for it."]}}